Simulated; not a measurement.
{"material": "amorphous Ge₂₅Sb₉Te₆₆", "family": "chalcogenide glasses", "design": {"Ge": 25, "As": 0, "Sb": 9, "Si": 0, "Ga": 0, "chalcogens": {"Te": 100}}, "nominal_atomic_percent": {"Ge": 25, "Sb": 9, "Te": 66.0}, "method": "One small cell of this glass, which a learned potential quenched from the melt. r²SCAN-D3 in the DFT code relaxed the atoms without spin, in a cell whose volume the potential had set, and HSE06 was run on the result. A gap lies between a cell's highest filled and lowest empty levels at Γ. The gap without tail states leaves about four orbitals per hundred atoms out of each band. The formation energy is from the elements' crystals, with no correction. The quench is many orders of magnitude faster than any real melt's, and the glass has no hydrogen or pores, so a deposited film may be denser or lighter. This composition may crystallise or unmix when it is really melted. In tests r²SCAN-D3 lowered the potential's resting cells by 20 to 75 meV/atom, so the potential's structures are approximate.", "check_against_measurements": "None of these values has been checked against measurements.", "atoms_in_the_cell": {"Ge": 20, "Sb": 8, "Te": 53}, "shows_crystalline_order": false, "formation_energy_ev_per_atom": 0.032, "r2scan_gap_ev": 0.507, "r2scan_gap_without_tail_states_ev": 0.894, "hse06_gap_ev": 0.772, "hse06_gap_without_tail_states_ev": 1.198, "relaxation": {"converged": true, "steps": 11, "energy_change_ev": -2.09, "largest_force_left_ev_per_angstrom": 0.037}, "structure_from_the_learned_potential": {"cubic_cell_side_angstrom": 14.027, "positions_angstrom": {"Ge": [[1.47, 8.152, 2.328], [5.091, 6.699, 12.247], [3.174, 11.502, 9.526], [4.574, 11.65, 1.218], [4.87, 9.127, 2.094], [4.912, 2.285, 8.065], [8.221, 5.397, 10.257], [0.375, 9.177, 8.781], [8.011, 11.346, 2.738], [11.348, 3.745, 6.015], [4.839, 6.309, 2.292], [0.97, 11.04, 0.305], [1.174, 1.978, 6.491], [11.113, 11.316, 9.615], [6.471, 3.217, 13.549], [2.41, 3.881, 13.282], [8.304, 3.595, 3.002], [2.52, 9.728, 5.883], [11.492, 7.655, 10.885], [1.126, 0.53, 13.796]], "Sb": [[13.659, 6.831, 5.473], [12.385, 0.68, 9.082], [6.791, 10.088, 12.438], [10.961, 0.388, 1.313], [8.814, 7.777, 4.16], [3.716, 2.21, 2.415], [11.971, 10.862, 3.388], [6.396, 13.924, 10.674]], "Te": [[6.758, 12.517, 14.016], [6.591, 8.0, 5.932], [2.214, 5.392, 7.727], [3.005, 12.532, 6.962], [13.716, 11.298, 10.175], [11.926, 13.676, 3.865], [5.357, 10.143, 4.697], [13.735, 3.509, 4.868], [6.636, 5.771, 0.196], [3.186, 5.271, 11.247], [10.894, 0.787, 11.593], [11.976, 8.808, 13.191], [8.098, 5.036, 7.663], [0.432, 13.463, 6.421], [10.774, 6.323, 6.237], [10.072, 5.179, 1.915], [11.098, 3.118, 8.54], [7.024, 0.007, 4.156], [11.96, 3.269, 1.352], [1.476, 10.877, 2.867], [7.311, 3.077, 11.113], [2.622, 7.161, 4.675], [4.36, 13.322, 3.276], [2.931, 12.34, 13.174], [4.156, 1.852, 13.553], [10.417, 5.421, 11.634], [13.61, 9.678, 6.301], [9.585, 10.406, 4.987], [1.136, 3.104, 8.856], [10.024, 8.992, 9.171], [3.805, 0.944, 10.067], [6.103, 4.631, 3.984], [7.337, 1.011, 8.098], [5.171, 4.925, 8.012], [10.221, 11.375, 1.142], [6.594, 12.741, 6.633], [12.912, 7.504, 2.839], [0.719, 8.674, 13.189], [5.988, 11.218, 9.743], [0.176, 2.73, 12.541], [10.732, 12.939, 7.608], [1.116, 1.209, 2.354], [3.687, 1.965, 5.75], [7.493, 8.888, 1.532], [4.153, 9.035, 12.974], [7.787, 1.716, 1.218], [9.621, 12.382, 11.541], [13.108, 12.799, 13.775], [3.009, 8.893, 8.555], [6.707, 7.522, 10.356], [2.465, 5.091, 1.612], [13.625, 6.85, 9.638], [9.463, 2.268, 4.934]]}}, "structure_relaxed_by_dft": {"cubic_cell_side_angstrom": 14.027, "positions_angstrom": {"Ge": [[1.515, 8.165, 2.177], [4.862, 6.789, 12.298], [3.134, 11.613, 9.526], [4.731, 11.631, 1.406], [4.837, 9.128, 2.29], [4.686, 2.322, 8.033], [8.006, 5.405, 10.255], [0.376, 9.112, 8.599], [8.161, 11.204, 2.617], [11.349, 3.829, 5.996], [4.842, 6.083, 2.326], [1.017, 11.128, 0.101], [1.074, 1.866, 6.346], [11.178, 11.4, 9.487], [6.575, 3.034, 13.818], [2.3, 3.952, 13.246], [8.47, 3.313, 2.999], [2.729, 9.848, 5.734], [11.413, 7.879, 10.736], [1.2, 0.603, 13.543]], "Sb": [[13.836, 6.833, 5.261], [12.413, 0.769, 9.149], [6.898, 9.981, 12.678], [11.283, 0.512, 1.53], [8.961, 7.523, 4.462], [3.529, 2.194, 2.378], [11.972, 10.83, 3.437], [6.339, 14.006, 10.688]], "Te": [[6.85, 12.488, 0.03], [6.569, 7.716, 6.027], [1.875, 5.359, 7.713], [3.302, 12.767, 7.034], [13.757, 11.152, 10.139], [11.739, 13.636, 4.188], [5.544, 10.073, 4.892], [13.557, 3.233, 4.652], [6.421, 5.686, 0.089], [2.817, 5.548, 11.292], [10.936, 0.829, 11.669], [11.981, 8.876, 13.121], [7.834, 4.839, 7.719], [0.595, 13.289, 6.472], [10.853, 6.446, 6.354], [9.965, 5.163, 2.052], [11.278, 3.307, 8.555], [7.13, 13.916, 4.211], [11.998, 3.41, 1.409], [1.373, 10.911, 2.694], [7.481, 3.046, 11.302], [2.659, 7.226, 4.682], [4.461, 13.444, 3.34], [3.246, 12.34, 13.346], [4.091, 1.918, 13.449], [10.191, 5.736, 11.599], [13.588, 9.606, 6.183], [9.588, 10.229, 5.06], [1.174, 2.928, 8.768], [9.711, 9.275, 9.267], [3.732, 1.218, 10.251], [6.174, 4.196, 3.818], [7.216, 1.23, 8.224], [5.036, 4.925, 8.014], [10.419, 11.367, 1.13], [6.814, 12.83, 6.758], [12.929, 7.462, 2.659], [0.704, 8.666, 13.121], [5.901, 11.316, 9.83], [0.058, 2.901, 12.544], [10.719, 13.163, 7.606], [1.097, 0.794, 2.258], [3.537, 2.242, 5.524], [7.436, 8.803, 1.439], [4.14, 9.212, 12.95], [8.53, 1.245, 1.366], [9.697, 12.405, 11.396], [13.263, 12.816, 13.228], [3.026, 9.015, 8.478], [6.443, 7.497, 10.361], [2.339, 4.952, 1.687], [13.434, 6.829, 9.416], [9.339, 2.323, 5.259]]}}, "run_times": ["a learned potential's quench at 0.5 K/ps in LAMMPS, 4 melts to a run, 4 runs (400 atoms): 4,371 to 4,519 s each on 4 vCPUs (Intel Xeon).", "a learned potential's quench of 6 small cells in LAMMPS (81 atoms): 335 s on 4 vCPUs (AMD EPYC).", "r²SCAN-D3 relaxation, 6 runs (78 to 82 atoms): 149 to 378 s each on 16 vCPUs (AMD EPYC, Intel Xeon).", "r²SCAN-D3 single point, 6 runs (78 to 82 atoms): 12 to 18 s each on 16 vCPUs (AMD EPYC).", "HSE06 single point, 6 runs (78 to 82 atoms): 33 to 63 s each on 16 vCPUs (AMD EPYC, Intel Xeon)."]}